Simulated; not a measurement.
{"subject": "a clean grain boundary", "material": "CoSi2 (fluorite)", "boundary": "Σ51 (117)[1-10] symmetric tilt boundary", "method": "Plane-wave PAW DFT in our DFT code, at 0 K, without vibrations or spin–orbit coupling. The cell is a periodic bicrystal of 198 atoms, with two equivalent boundaries about 12 Å apart. r²SCAN relaxed its atoms (to 0.01 eV/Å, from a shaken start in place of the program's test for saddles) and its third vector, with the other two held at r²SCAN's bulk lattice. The boundary's energy is the bicrystal's excess over the perfect crystal, on the same k-points in the plane. The work of separation is the energy to part one boundary into two faces in the same repeat, so it has no plastic work and no larger reconstruction. The faces are as the cut leaves them, and may keep part of the boundary. r²SCAN relaxed the faces on a coarser mesh, and their energy is on the bicrystal's. The values in PBEsol and RPBE are single points on r²SCAN's structures, scaled evenly to each method's own bulk volume. The bicrystal's mesh has 34 k-points, a Gaussian smearing of 0.15 eV is extrapolated to none, and the smooth cutoff's middle is 510 eV in r²SCAN, 450 eV in PBEsol and 450 eV in RPBE. The search for lower electronic states was on for these energies.", "search": "Potentials only proposed the structures. 2,845 trials, many with annealing, varied the grains' slide and the boundary's number of atoms, in repeats of up to 2 coincidence cells, at the crystal's own composition. Most ran on the learned potential NEP89, and the learned potential PET-MAD ranked the best. The first two searches, which were independent, did not end on the same energy. r²SCAN relaxed 7 candidates, and this is the lowest that ended soundly, or the simplest within 0.003 J/m² plus 0.7% of it. The cut is the weakest that the potential found among 142 flat and wavy ones, with the two weakest compared in r²SCAN.", "lab_check": "Our energies of conducting compounds' boundaries have no lab check, as we found no usable measurement.", "our_tests": "These are of samples from all our crystals. Of 62 boundaries searched again, about three times as long and from other seeds, 4 fell by 3 to 5% in energy and no other by over 1%. In 30, grains 1.7 times as thick changed the energy by 1.3% on average (at most 6.5%), and the excess volume by 0.03 Å (10% of its mean). Relaxing 13 again, with no symmetry and the program's own tolerances and test for saddles, left 12 within 0.5%, while one grain of the other transformed. On six, VASP's r²SCAN was within 3% of our DFT code's in the work of separation, and in the energy within 4%, or 0.003 J/m² for a twin of 0.02.", "doubts": ["Its work of separation is an upper bound, as a larger repeat or a further search may find a weaker cut.", "Some of these results are doubtful; see the notes after them."], "geometry": {"relation": "The upper grain is the lower one turned by 180° about the boundary's normal.", "disorientation_deg": 22.8, "lower_grain's_directions": {"x": "[1-10]", "y": "[77-2]"}, "r²SCAN_lattice_constants_A": [5.316, 5.316, 5.316], "in_series": ["symmetric tilt about [1-10], at 22.8° (the tilt angle, which is 0° on (001))"]}, "boundary_energy_J_m2": {"r²SCAN": 1.118, "PBEsol": 1.003, "RPBE": 0.905}, "work_of_separation_J_m2": {"r²SCAN": 3.58, "PBEsol": 3.88, "RPBE": 2.86}, "agreement": "The methods agree on the sign of the boundary's energy, and span 19% of r²SCAN's value. The methods agree on the sign of the work of separation, and span 28% of r²SCAN's value.", "r²SCAN_form": {"about": "A bond joins unlike atoms within 2.88 Å, so any between like atoms go uncounted. An atom is disturbed if its nearest shells, of twelve or more atoms, lie, as a root mean square, over a tenth of the shortest bond from their places in either grain. A hole's radius is the distance from its middle to the nearest nucleus. Counts are for one boundary.", "excess_volume_A3_per_A2": 0.1, "repeat_in_coincidence_cells": 2, "repeat's_area_A2": 100.9, "the_boundary's_plane_is": "no mirror or glide plane", "disturbed_atoms_per_nm2": 56.5, "net_bonds_missing_per_nm2": -2.0, "bonds_cut_in_separation_per_nm2": 28.7, "shortest_distances_A": {"bicrystal": {"Co–Co": 2.56, "Co–Si": 2.17, "Si–Si": 2.29}, "bulk": {"Co–Co": 3.76, "Co–Si": 2.3, "Si–Si": 2.66}}, "roomiest_hole's_radius_A": {"bicrystal": 2.41, "bulk": 2.3}}, "r²SCAN_sites": {"about": "The 12 most disturbed of the boundary's unlike sites, and then the bulk's.", "columns": ["element", "height_over_the_boundary_A", "in_each_repeat", "bonds", "shortest_bond_A", "mean_bond_A", "voronoi_volume_A3", "bader_charge_e"], "rows": [["Si", -0.48, 1, 3, 2.27, 2.28, 12.9, 0.04], ["Si", -0.48, 1, 3, 2.27, 2.28, 12.9, 0.03], ["Co", 1.31, 1, 8, 2.32, 2.42, 10.5, -0.34], ["Si", -0.33, 1, 4, 2.32, 2.32, 13.4, 0.32], ["Si", -0.32, 1, 5, 2.44, 2.49, 13.8, 0.31], ["Si", -0.31, 1, 5, 2.42, 2.48, 13.7, 0.32], ["Si", -0.47, 1, 5, 2.25, 2.28, 14.3, 0.47], ["Co", -1.67, 1, 8, 2.25, 2.39, 11.6, -0.7], ["Co", 0.88, 1, 8, 2.27, 2.36, 10.7, -0.77], ["Co", 0.89, 1, 8, 2.27, 2.37, 10.7, -0.76], ["Co", -1.67, 1, 8, 2.25, 2.38, 11.5, -0.71], ["Si", 0.77, 1, 4, 2.18, 2.22, 11.5, 0.63], ["Co", "bulk", null, 8, 2.3, 2.3, 10.6, -1.16], ["Si", "bulk", null, 4, 2.3, 2.3, 13.5, 0.58]]}, "r²SCAN_other_forms": [{"repeat_in_coincidence_cells": 2, "boundary_energy_J_m2": 1.179, "excess_volume_A3_per_A2": 0.1}, {"repeat_in_coincidence_cells": 2, "boundary_energy_J_m2": 1.204, "excess_volume_A3_per_A2": 0.11}], "r²SCAN_structure": {"about": "The relaxed bicrystal, in Cartesian Å. One boundary lies at z = 12.38, and the other at about 0.", "cell": [[7.517, 0.0, 0.0], [-1.879, 13.421, 0.0], [0.0, 0.0, 24.764]], "atoms": ["Si 6.58 0.14 0.75", "Si 2.82 0.35 0.77", "Si 0.94 5.78 0.85", "Si 4.71 2.07 0.87", "Si 0.93 2.09 0.87", "Si 6.58 3.99 0.88", "Si 2.82 4.01 0.88", "Co 2.79 9.79 0.88", "Co -0.90 9.78 0.89", "Si 4.70 5.74 0.95", "Co 0.93 11.51 1.31", "Si 2.80 7.49 1.69", "Si -0.92 7.49 1.69", "Co 2.79 13.25 1.79", "Co -0.91 13.27 1.80", "Si 0.94 9.27 2.22", "Si 4.70 9.40 2.25", "Co 0.94 3.90 2.28", "Co 4.70 3.84 2.30", "Si -1.01 11.17 2.73", "Si 2.89 11.16 2.73", "Co 0.94 7.05 2.85", "Co 4.70 7.13 2.89", "Si 4.70 12.98 3.12", "Si 0.94 13.06 3.17", "Si 4.70 1.60 3.34", "Si 0.94 1.62 3.35", "Si 6.58 3.43 3.66", "Si 2.82 3.44 3.66", "Co 0.94 10.87 3.88", "Co 4.70 10.86 4.01", "Si 4.70 5.19 4.16", "Si 0.94 5.18 4.18", "Si 2.82 6.98 4.34", "Si -0.94 6.98 4.34", "Co 6.58 1.28 4.59", "Co 2.82 1.30 4.62", "Si 0.94 8.73 4.76", "Si 4.70 8.71 4.78", "Si -0.91 10.65 5.27", "Si 2.79 10.65 5.27", "Co 6.57 4.96 5.43", "Co 2.82 4.97 5.43", "Si 0.94 12.53 5.59", "Si 4.70 12.54 5.60", "Si 0.94 0.95 5.91", "Si 4.70 0.96 5.91", "Co 2.81 8.50 6.08", "Co -0.93 8.50 6.07", "Si 6.57 2.84 6.25", "Si 2.83 2.86 6.26", "Si 0.94 4.71 6.74", "Si 4.70 4.71 6.75", "Co 2.81 12.26 6.91", "Co -0.93 12.26 6.91", "Si 6.57 6.47 7.16", "Si 2.82 6.47 7.16", "Si 4.70 8.26 7.44", "Si 0.94 8.27 7.45", "Co 0.94 2.58 7.51", "Co 4.70 2.59 7.54", "Si -0.95 10.09 7.81", "Si 2.82 10.09 7.81", "Si 4.70 11.98 8.19", "Si 0.94 12.00 8.20", "Si 4.70 0.49 8.45", "Si 0.94 0.49 8.46", "Co 0.94 6.21 8.53", "Co 4.70 6.19 8.58", "Si 2.81 2.31 8.74", "Si 6.58 2.30 8.75", "Co 0.94 9.83 9.13", "Co 4.70 9.78 9.16", "Si 0.94 4.01 9.31", "Si 4.70 4.01 9.36", "Si 2.83 5.95 9.76", "Si 6.57 5.95 9.76", "Co 6.57 0.32 9.85", "Co 2.83 0.36 9.88", "Si 0.93 7.80 10.25", "Si 4.70 7.75 10.34", "Si 2.82 9.49 10.50", "Si -0.94 9.53 10.52", "Si 4.71 11.46 10.66", "Si 0.93 11.48 10.66", "Co 2.80 3.44 10.71", "Co 6.60 3.46 10.71", "Si 2.82 13.21 10.82", "Si -0.94 13.27 10.84", "Co 2.80 7.48 11.81", "Co -0.91 7.50 11.82", "Si 2.15 5.30 11.90", "Si -0.27 5.31 11.90", "Si 4.70 3.39 11.91", "Co 2.82 11.24 11.93", "Co -0.94 11.31 11.97", "Si 0.94 3.12 12.06", "Si 6.51 1.37 12.06", "Si 2.88 1.37 12.07", "Si -0.94 13.28 13.13", "Si 2.82 13.07 13.15", "Si 4.70 7.64 13.23", "Si 0.93 11.35 13.25", "Si 4.71 11.33 13.25", "Si -0.94 9.43 13.26", "Si 2.82 9.41 13.26", "Co 2.85 3.63 13.27", "Co 6.54 3.64 13.27", "Si 0.94 7.68 13.33", "Co 4.70 1.91 13.70", "Si 2.84 5.93 14.07", "Si 6.56 5.93 14.08", "Co 2.85 0.17 14.17", "Co 6.55 0.15 14.18", "Si 4.70 4.15 14.60", "Si 0.94 4.02 14.63", "Co 4.70 9.52 14.67", "Co 0.94 9.58 14.68", "Si 6.65 2.25 15.11", "Si 2.75 2.26 15.11", "Co 4.70 6.37 15.23", "Co 0.94 6.29 15.27", "Si 0.94 0.44 15.50", "Si 4.69 0.36 15.55", "Si 0.94 11.82 15.73", "Si 4.70 11.80 15.73", "Si -0.94 9.99 16.04", "Si 2.82 9.98 16.04", "Co 4.70 2.55 16.27", "Co 0.94 2.56 16.40", "Si 0.94 8.23 16.54", "Si 4.70 8.24 16.57", "Si 2.82 6.44 16.72", "Si 6.58 6.44 16.72", "Co -0.94 12.14 16.97", "Co 2.82 12.12 17.01", "Si 4.70 4.69 17.14", "Si 0.94 4.71 17.16", "Si 6.55 2.77 17.66", "Si 2.84 2.77 17.66", "Co -0.94 8.46 17.81", "Co 2.81 8.45 17.81", "Si 4.70 0.89 17.97", "Si 0.94 0.88 17.99", "Si 4.70 12.47 18.29", "Si 0.93 12.46 18.30", "Co 2.83 4.92 18.46", "Co 6.57 4.92 18.46", "Si -0.93 10.58 18.63", "Si 2.81 10.56 18.65", "Si 4.70 8.71 19.12", "Si 0.94 8.71 19.13", "Co 2.83 1.16 19.29", "Co 6.57 1.17 19.29", "Si -0.94 6.95 19.54", "Si 2.82 6.95 19.54", "Si 0.94 5.16 19.82", "Si 4.70 5.15 19.83", "Co 4.70 10.84 19.90", "Co 0.94 10.83 19.92", "Si 6.58 3.33 20.19", "Si 2.81 3.33 20.19", "Si 0.94 1.44 20.57", "Si 4.70 1.42 20.58", "Si 0.94 12.93 20.83", "Si 4.70 12.93 20.84", "Co 4.70 7.21 20.92", "Co 0.94 7.23 20.96", "Si 2.82 11.11 21.13", "Si -0.94 11.12 21.13", "Co 4.70 3.59 21.52", "Co 0.94 3.64 21.54", "Si 4.70 9.41 21.69", "Si 0.94 9.41 21.74", "Si 2.81 7.48 22.14", "Si -0.93 7.48 22.14", "Co -0.93 13.10 22.23", "Co 2.81 13.06 22.26", "Si 4.70 5.62 22.63", "Si 0.93 5.68 22.72", "Si 2.82 3.93 22.88", "Si 6.57 3.89 22.90", "Si 0.93 1.96 23.04", "Si 4.71 1.95 23.04", "Co 2.84 9.98 23.09", "Co -0.96 9.96 23.09", "Si 2.82 0.21 23.20", "Si 6.58 0.15 23.22", "Co 2.84 5.94 24.20", "Co 6.55 5.92 24.20", "Si 3.49 8.12 24.28", "Si 5.90 8.11 24.28", "Si 0.94 10.03 24.29", "Co 2.82 2.18 24.31", "Co 6.58 2.11 24.35", "Si 4.70 10.30 24.44", "Si -0.87 12.05 24.44", "Si 2.76 12.05 24.45"]}, "notes_on_the_results": {"doubts": ["So one of another composition may be lower.", "The grains are distorted even in their middles (an atom's neighbours lie up to 0.20 Å from their places), so the two boundaries interact. ", "Its other forms may differ from it only in their grains' thickness.", "In r²SCAN, PBEsol and RPBE the cleaved cell is spin-polarised."]}, "run_times": ["search for the boundary's low forms, on the learned potential NEP89 (in LAMMPS) and the learned potential PET-MAD, 4 runs: 1,076 to 1,457 s each on 16 vCPUs (AMD EPYC, Intel Xeon).", "r²SCAN relaxation of the bulk, in our DFT code (3 atoms): 19 s on 16 vCPUs (AMD EPYC).", "r²SCAN relaxation of one form of the boundary, with single points of it and of the perfect crystal, in our DFT code, 4 runs (186 to 198 atoms): 480 to 788 s each on 32 vCPUs (AMD EPYC, Intel Xeon).", "r²SCAN relaxation of one form of the boundary, with single points of it and of the perfect crystal, in our DFT code, 3 runs (96 atoms): 268 to 316 s each on 16 vCPUs (AMD EPYC).", "r²SCAN single points of the bicrystal and the perfect crystal, in our DFT code, 3 runs (192 to 198 atoms): 1,044 to 1,939 s each on 32 vCPUs (AMD EPYC, Intel Xeon).", "search for the weakest cut, on the learned potential PET-MAD (198 atoms): 396 s on 16 vCPUs (AMD EPYC).", "r²SCAN relaxation and single point of the cleaved cell, in our DFT code, in which at least one calculation stopped for want of memory, 2 runs (198 atoms): 3,293 to 7,931 s each on 32 vCPUs (Intel Xeon).", "r²SCAN relaxation and single point of the cleaved cell, in our DFT code, 2 runs (198 atoms): 4,505 to 8,789 s each on 32 vCPUs (AMD EPYC).", "PBEsol relaxation of the bulk, in our DFT code (3 atoms): 15 s on 16 vCPUs (AMD EPYC).", "PBEsol single points of the bicrystal and the perfect crystal, in our DFT code (198 atoms): 438 s on 32 vCPUs (AMD EPYC).", "PBEsol single point of the cleaved cell, in our DFT code (198 atoms): 2,256 s on 32 vCPUs (Intel Xeon).", "RPBE relaxation of the bulk, in our DFT code (3 atoms): 15 s on 16 vCPUs (AMD EPYC).", "RPBE single points of the bicrystal and the perfect crystal, in our DFT code (198 atoms): 1,278 s on 32 vCPUs (Intel Xeon).", "RPBE single point of the cleaved cell, in our DFT code (198 atoms): 1,614 s on 32 vCPUs (Intel Xeon)."]}